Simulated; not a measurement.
{"material": "P6₃/mmc Ru(0001) on I-42d ZnSnAs₂(110)", "family": "metals on semiconductors and insulators", "design": {"substrate": "ZnSnAs2", "film": "Ru", "fit": 1}, "method": "One abrupt interface between two stoichiometric slabs in vacuum, at 0 K, with the film strained to the substrate. Indices are on the axes of each space group's standard setting. Each crystal was relaxed beforehand in r²SCAN+rVV10 in VASP. The learned potential PET-MAD ranked its faces and endings, and with D3 chose the arrangement, and but for magnetic metals and some other magnets set the film's thinning and inner displacements and each slab's far face, which DFT holds as they are. r²SCAN+rVV10 in our DFT code (PAW, 480 eV, dipole correction) relaxed up to 6 Å on each side of the interface, and the same atoms of each slab alone, for up to three pairs of endings. The values are those of the pair with the highest work of separation less the cost of its two cuts, which is the potential's less what the bare slabs gain in DFT. Band edges are those of the unstrained bulk crystals in HSE06, plus any spin–orbit shift from r²SCAN in VASP, lined up by the atoms' potentials in each slab's middle, and followed to the interface along any field there.", "check_against_measurements": {"summary": "The barriers were compared with published measurements on 249 pairs, whatever face was measured and with a pair's two barriers related by its measured gap, and were 0.45 eV off for electrons and 0.53 for holes (root mean square), with the largest misses on wide gaps. Their differences between two substrates under one metal beat predicting none, though for electrons only narrowly without the gaps of over 5 eV, but those between two metals on one substrate didn't: they were 0.44 eV off against 0.38, though 70% of those measured at 0.2 eV or more had the right sign. The works were compared with those of 62 pairs, mostly from liquid drops on ceramics or glass and then raised by 28% (the median by which the solid metals' calculated surface energies exceed their liquids' measured surface tensions), and were 0.76 J/m² too high on average, most of all on nitrides, SiC and diamond, and their differences were worse than predicting none (1.04 against 0.54 J/m²). The dipole is unchecked. Where two metals' barriers were calculated to differ by 0.65 eV or more, the measured difference was typically a third of that, so a ranking of metals is the calculation's, and may not hold in real contacts. The 25 electron barriers that were calculated at 0.6 eV or less, with 1.5 eV or more for holes, were 0.5 eV too low on average. About a fifth of the library was added after this comparison: most of its magnets, ordered alloys and semimetals, every crystal of over 24 atoms, and those with Pr, Nd or a noble gas. Eleven electron barriers with those metals, seven of them Cr's, were then 0.77 eV off, or 0.43 without Cr on BN, which was 2.2 eV too low. Three more were stopped unfinished.", "properties": {"electron barrier": {"bar": "missed, with an error in a change of substrate of 0.63 eV, against a bar of 0.40 and 1.31 for predicting no change", "least_change_taken_as_resolved": "0.65 eV"}, "hole barrier": {"bar": "missed, with an error in a change of substrate of 0.80 eV, against a bar of 0.40 and 1.71 for predicting no change", "least_change_taken_as_resolved": "0.8 eV"}}, "failed": {"a barrier's change between two metals on one substrate": "an error of 0.44 eV, against a bar of 0.40 and 0.38 for predicting no change", "work of separation": "an error in a change of 1.04 J/m², against a bar of 0.45 and 0.54 for predicting no change"}}, "known_limit": "Against measurements of liquid metals on crystals with a gap, this method's works of separation did worse than predicting no change. They are those of ideal, clean faces, and can be many times the measured ones, above all on diamond, SiC and nitrides. Our DFT code often warns that a k-mesh, which is shifted off Γ, lacks the crystal's symmetry. For 107 bulk crystals with that warning, the HSE06 gaps were within 0.1 eV of VASP's. Its effect on the slabs is untested.", "warnings": ["Nothing tests how far the two crystals would react in time, or whether this interface could be grown. Other faces, endings or oxygen contents can give very different values."], "caution": "Some of these results are doubtful; see the notes after them.", "substrate": {"formula": "ZnSnAs2", "space_group": "I-42d", "lattice_lengths_A": [5.851, 5.851, 11.709], "face": "(110)", "cells_in_the_ending": 1, "outer_planes_before_relaxing": "ZnSnAs₂, ZnSnAs₂ at 2.2 Å", "on_the_relaxed_bare_face": "each element's outermost atom lies at a depth of 0.0 Å for As, 0.7 Å for Sn and 0.8 Å for Zn", "hse06_gap_eV": 0.64, "r2scan_rvv10_gap_without_spin_orbit_coupling_eV": 0.35, "spin_orbit_coupling_included": true, "bare_ionisation_energy_eV": 5.12, "bare_electron_affinity_eV": 4.48}, "film": {"formula": "Ru", "space_group": "P6_3/mmc", "lattice_lengths_A": [2.699, 2.699, 4.267], "face": "(0001)", "cells_in_the_ending": 1, "outer_planes_before_relaxing": "Ru, Ru at 2.1 Å", "note": "The lattice lengths are the unstrained crystal's, and the bare levels the strained film's.", "bare_work_function_eV": 5.1}, "fit": "15 cells of Ru(0001) on 2 of ZnSnAs₂(110), with [4-510] along [1-11], in 96.9 Å² and 178 atoms; the film is strained by +2.2% and +0.1% in the plane and −0.4% along its normal", "values": {"electron_barrier_eV": 0.02, "hole_barrier_eV": 0.62, "work_of_separation_J_per_m2": 2.73, "shortest_distance_across_A": 2.37, "interface_dipole_eV": 0.6}, "standard_errors": {"electron_barrier_eV": 0.2, "hole_barrier_eV": 0.2, "interface_dipole_eV": 0.2}, "definitions": {"electron_barrier_eV": "The substrate's conduction edge less the Fermi level.", "hole_barrier_eV": "The Fermi level less the substrate's valence edge.", "work_of_separation_J_per_m2": "The energy to part the interface into two relaxed slabs, with the film still strained.", "shortest_distance_across_A": "The shortest distance between an atom of the substrate and one of the film.", "interface_dipole_eV": "How far joining raises the film's levels against the substrate's, from where a common vacuum level puts them.", "standard_errors": "Rough allowances for tied endings, a field in a slab, charge in r²SCAN's bands or a semimetal's gap on the k-mesh. They aren't statistical, and leave out the method's own error."}, "search": ["the learned potential PET-MAD, with D3's dispersion, relaxed 32 placings, and has a work of separation of 2.63 J/m² for this one", "ZnSnAs₂ ends, before relaxing and in one cell of its face, in ZnSnAs₂, ZnSnAs₂ at 2.2 Å", "Ru ends, before relaxing and in one cell of its face, in Ru, Ru at 2.1 Å"], "other_endings": [], "bonding": "shortest distance across 2.37 Å (Ru–As, the film's atom first); contacts within 1.17 times their covalent radii and 0.7 Å of both atoms' shortest: Ru–As 12.4 per nm² at 2.37–2.64 Å, Ru–Zn 6.2 per nm² at 2.57–2.71 Å, Ru–Sn 6.2 per nm² at 2.62–2.83 Å", "structure": {"cell_A": [[7.169, 0.0, 0.0], [2.381, 13.514, 0.0], [0.0, 0.0, 48.0]], "symbols": "As Zn Sn As As Zn Sn As As Zn Sn As As Zn Sn As As Zn Sn As As Zn Sn As As Zn Sn As As Zn Sn As As Zn Sn As As Zn Sn As As Zn Sn As As Zn Sn As As Zn Sn As As Zn Sn As As Zn Sn As As Zn Sn As As Zn Sn As As Zn Sn As As Zn Sn As As Zn Sn As As Zn Sn As As Zn Sn As Ru Ru Ru Ru Ru Ru Ru Ru Ru Ru Ru Ru Ru Ru Ru Ru Ru Ru Ru Ru Ru Ru Ru Ru Ru Ru Ru Ru Ru Ru Ru Ru Ru Ru Ru Ru Ru Ru Ru Ru Ru Ru Ru Ru Ru Ru Ru Ru Ru Ru Ru Ru Ru Ru Ru Ru Ru Ru Ru Ru Ru Ru Ru Ru Ru Ru Ru Ru Ru Ru Ru Ru Ru Ru Ru Ru Ru Ru Ru Ru Ru Ru Ru Ru Ru Ru Ru Ru Ru Ru", "substrate_atoms": 88, "positions_from_the_learned_potential_A": [[4.86, 4.08, 7.26], [2.67, 3.09, 7.92], [2.76, 13.34, 7.88], [2.6, 0.79, 7.2], [1.25, 4.32, 9.44], [3.51, 0.04, 9.38], [5.98, 3.35, 9.51], [5.87, 0.74, 9.64], [2.34, 0.76, 11.47], [2.39, 13.5, 11.61], [2.39, 3.39, 11.59], [4.85, 4.29, 11.7], [6.03, 0.92, 13.56], [5.97, 3.38, 13.66], [3.58, 0.0, 13.66], [1.14, 4.14, 13.75], [4.72, 4.14, 15.63], [2.39, 3.38, 15.72], [0.0, 0.0, 15.72], [2.45, 0.92, 15.82], [1.25, 4.3, 17.69], [5.97, 13.51, 17.79], [5.97, 3.38, 17.79], [5.92, 0.77, 17.89], [2.33, 0.77, 19.76], [0.0, 0.0, 19.86], [2.39, 3.38, 19.86], [4.83, 4.3, 19.96], [6.03, 0.92, 21.83], [5.97, 3.38, 21.93], [3.58, 0.0, 21.93], [1.14, 4.14, 22.03], [4.61, 4.18, 23.85], [2.32, 3.39, 24.02], [2.46, 13.51, 23.94], [2.49, 0.94, 24.15], [1.06, 4.33, 25.93], [8.27, 6.78, 26.19], [5.72, 3.49, 26.09], [5.98, 0.87, 26.02], [6.23, 13.5, 28.46], [6.9, 0.61, 28.21], [1.34, 3.13, 28.2], [4.18, 4.06, 28.4], [2.46, 10.83, 7.26], [7.45, 9.85, 7.92], [5.15, 6.59, 7.88], [7.38, 7.55, 7.2], [6.02, 11.08, 9.44], [8.28, 6.8, 9.38], [3.59, 10.11, 9.51], [3.48, 7.49, 9.64], [7.12, 7.52, 11.47], [4.78, 6.75, 11.61], [7.17, 10.14, 11.59], [2.46, 11.05, 11.7], [3.64, 7.68, 13.56], [3.58, 10.14, 13.66], [1.19, 6.76, 13.66], [5.91, 10.9, 13.75], [2.33, 10.9, 15.63], [7.16, 10.14, 15.72], [4.77, 6.76, 15.72], [7.22, 7.68, 15.82], [6.02, 11.06, 17.69], [1.19, 6.76, 17.79], [3.58, 10.14, 17.79], [3.52, 7.52, 17.89], [7.11, 7.52, 19.76], [4.77, 6.76, 19.86], [7.16, 10.14, 19.86], [2.44, 11.06, 19.96], [3.64, 7.68, 21.83], [3.58, 10.14, 21.93], [1.19, 6.76, 21.93], [5.91, 10.9, 22.03], [2.38, 10.89, 23.92], [7.26, 10.06, 23.87], [4.74, 6.78, 24.01], [7.22, 7.65, 24.13], [6.16, 10.96, 25.81], [6.13, 13.39, 25.96], [3.68, 10.18, 26.1], [3.47, 7.55, 26.2], [7.15, 7.42, 28.38], [4.51, 6.8, 28.23], [7.22, 10.4, 28.12], [2.93, 11.29, 28.42], [7.97, 13.04, 40.8], [5.06, 1.02, 38.76], [7.97, 13.03, 36.62], [5.05, 1.01, 34.52], [7.96, 13.04, 32.37], [5.08, 1.0, 30.28], [6.06, 2.23, 40.8], [5.53, 3.72, 38.76], [6.06, 2.22, 36.62], [5.53, 3.72, 34.52], [6.07, 2.22, 32.42], [5.61, 3.7, 30.33], [0.96, 0.43, 40.8], [0.44, 1.92, 38.76], [0.97, 0.42, 36.62], [0.44, 1.93, 34.52], [0.93, 0.44, 32.44], [0.41, 1.9, 30.33], [6.54, 4.93, 40.8], [6.01, 6.42, 38.76], [6.54, 4.93, 36.62], [6.01, 6.42, 34.51], [6.54, 4.93, 32.41], [6.04, 6.38, 30.3], [1.44, 3.13, 40.8], [0.91, 4.62, 38.76], [1.44, 3.12, 36.62], [0.92, 4.61, 34.53], [1.46, 3.13, 32.37], [0.92, 4.65, 30.36], [3.51, 1.33, 40.8], [2.98, 2.82, 38.76], [3.52, 1.32, 36.62], [2.99, 2.82, 34.51], [3.52, 1.32, 32.37], [3.03, 2.81, 30.25], [7.01, 7.64, 40.8], [6.48, 9.13, 38.76], [7.02, 7.63, 36.62], [6.49, 9.12, 34.51], [7.03, 7.62, 32.37], [6.44, 9.07, 30.24], [1.92, 5.83, 40.8], [1.39, 7.32, 38.76], [1.92, 5.83, 36.62], [1.39, 7.32, 34.52], [1.94, 5.82, 32.41], [1.45, 7.28, 30.33], [3.99, 4.03, 40.8], [3.46, 5.52, 38.76], [3.99, 4.03, 36.62], [3.47, 5.51, 34.51], [4.01, 4.02, 32.36], [3.46, 5.55, 30.28], [7.49, 10.34, 40.8], [6.96, 11.83, 38.76], [7.49, 10.33, 36.62], [6.96, 11.82, 34.51], [7.48, 10.32, 32.35], [6.9, 11.89, 30.26], [2.39, 8.54, 40.8], [1.86, 10.03, 38.76], [2.4, 8.53, 36.62], [1.85, 10.03, 34.51], [2.39, 8.55, 32.4], [1.88, 9.99, 30.24], [4.47, 6.74, 40.8], [3.94, 8.22, 38.76], [4.47, 6.73, 36.62], [3.94, 8.22, 34.52], [4.47, 6.73, 32.37], [3.9, 8.23, 30.35], [2.87, 11.24, 40.8], [2.34, 12.73, 38.76], [2.87, 11.23, 36.62], [2.33, 12.71, 34.52], [2.87, 11.2, 32.37], [2.35, 12.74, 30.34], [4.94, 9.44, 40.8], [4.41, 10.93, 38.76], [4.94, 9.43, 36.62], [4.41, 10.92, 34.51], [4.96, 9.42, 32.39], [4.43, 10.88, 30.31], [5.42, 12.14, 40.8], [2.51, 0.12, 38.76], [5.42, 12.13, 36.62], [2.51, 0.12, 34.52], [5.41, 12.13, 32.38], [2.46, 0.12, 30.37]], "relaxed_positions_A": [[4.86, 4.08, 7.26], [2.67, 3.09, 7.92], [2.76, 13.34, 7.88], [2.6, 0.79, 7.2], [1.25, 4.32, 9.44], [3.51, 0.04, 9.38], [5.98, 3.35, 9.51], [5.87, 0.74, 9.64], [2.34, 0.76, 11.47], [2.39, 13.5, 11.61], [2.39, 3.39, 11.59], [4.85, 4.29, 11.7], [6.03, 0.92, 13.56], [5.97, 3.38, 13.66], [3.58, 0.0, 13.66], [1.14, 4.14, 13.75], [4.72, 4.14, 15.63], [2.39, 3.38, 15.72], [0.0, 0.0, 15.72], [2.45, 0.92, 15.82], [1.25, 4.3, 17.69], [5.97, 13.51, 17.79], [5.97, 3.38, 17.79], [5.92, 0.77, 17.89], [2.33, 0.77, 19.76], [0.0, 0.0, 19.86], [2.39, 3.38, 19.86], [4.83, 4.3, 19.96], [6.03, 0.92, 21.83], [5.97, 3.38, 21.93], [3.58, 0.0, 21.93], [1.14, 4.14, 22.03], [4.6, 4.19, 23.82], [2.3, 3.39, 24.03], [2.46, 13.51, 23.94], [2.5, 0.93, 24.14], [1.03, 4.33, 25.94], [8.28, 6.77, 26.19], [5.7, 3.49, 26.06], [5.97, 0.86, 26.0], [6.22, 13.49, 28.46], [6.79, 0.68, 28.24], [1.34, 3.17, 28.23], [4.23, 4.06, 28.38], [2.46, 10.83, 7.26], [7.45, 9.85, 7.92], [5.15, 6.59, 7.88], [7.38, 7.55, 7.2], [6.02, 11.08, 9.44], [8.28, 6.8, 9.38], [3.59, 10.11, 9.51], [3.48, 7.49, 9.64], [7.12, 7.52, 11.47], [4.78, 6.75, 11.61], [7.17, 10.14, 11.59], [2.46, 11.05, 11.7], [3.64, 7.68, 13.56], [3.58, 10.14, 13.66], [1.19, 6.76, 13.66], [5.91, 10.9, 13.75], [2.33, 10.9, 15.63], [7.16, 10.14, 15.72], [4.77, 6.76, 15.72], [7.22, 7.68, 15.82], [6.02, 11.06, 17.69], [1.19, 6.76, 17.79], [3.58, 10.14, 17.79], [3.52, 7.52, 17.89], [7.11, 7.52, 19.76], [4.77, 6.76, 19.86], [7.16, 10.14, 19.86], [2.44, 11.06, 19.96], [3.64, 7.68, 21.83], [3.58, 10.14, 21.93], [1.19, 6.76, 21.93], [5.91, 10.9, 22.03], [2.4, 10.9, 23.91], [7.27, 10.05, 23.86], [4.73, 6.79, 24.02], [7.22, 7.64, 24.12], [6.18, 10.94, 25.82], [6.13, 13.36, 25.95], [3.69, 10.18, 26.09], [3.47, 7.55, 26.21], [7.18, 7.38, 28.38], [4.49, 6.8, 28.25], [7.21, 10.38, 28.17], [2.96, 11.25, 28.43], [7.98, 13.04, 40.82], [5.07, 1.01, 38.78], [7.98, 13.03, 36.64], [5.07, 0.99, 34.5], [7.98, 13.01, 32.39], [5.08, 0.97, 30.33], [6.07, 2.22, 40.82], [5.54, 3.71, 38.78], [6.07, 2.22, 36.64], [5.54, 3.71, 34.51], [6.08, 2.21, 32.41], [5.59, 3.71, 30.35], [0.98, 0.42, 40.82], [0.45, 1.91, 38.78], [0.98, 0.42, 36.64], [0.45, 1.91, 34.5], [0.95, 0.41, 32.43], [0.44, 1.88, 30.36], [6.55, 4.93, 40.82], [6.02, 6.42, 38.78], [6.55, 4.92, 36.64], [6.01, 6.41, 34.51], [6.55, 4.92, 32.42], [6.04, 6.38, 30.33], [1.45, 3.13, 40.82], [0.92, 4.61, 38.78], [1.45, 3.12, 36.64], [0.92, 4.61, 34.52], [1.46, 3.13, 32.39], [0.91, 4.63, 30.38], [3.52, 1.32, 40.82], [3.0, 2.81, 38.78], [3.53, 1.32, 36.64], [3.0, 2.81, 34.5], [3.53, 1.33, 32.4], [3.03, 2.82, 30.29], [7.02, 7.63, 40.82], [6.5, 9.12, 38.78], [7.03, 7.62, 36.64], [6.5, 9.12, 34.48], [7.03, 7.6, 32.4], [6.45, 9.05, 30.29], [1.93, 5.83, 40.82], [1.4, 7.32, 38.78], [1.93, 5.82, 36.64], [1.4, 7.31, 34.5], [1.94, 5.81, 32.41], [1.45, 7.29, 30.34], [4.0, 4.03, 40.82], [3.47, 5.52, 38.78], [4.0, 4.02, 36.64], [3.48, 5.51, 34.5], [4.02, 4.01, 32.39], [3.46, 5.54, 30.32], [7.5, 10.33, 40.82], [6.97, 11.82, 38.78], [7.5, 10.33, 36.64], [6.97, 11.81, 34.5], [7.49, 10.3, 32.36], [6.9, 11.9, 30.3], [2.4, 8.53, 40.82], [1.88, 10.02, 38.78], [2.41, 8.52, 36.64], [1.86, 10.02, 34.51], [2.41, 8.53, 32.4], [1.88, 9.97, 30.27], [4.48, 6.73, 40.82], [3.95, 8.22, 38.78], [4.48, 6.72, 36.64], [3.94, 8.21, 34.51], [4.47, 6.73, 32.39], [3.91, 8.22, 30.36], [2.88, 11.23, 40.82], [2.35, 12.72, 38.78], [2.88, 11.23, 36.64], [2.35, 12.71, 34.51], [2.87, 11.2, 32.39], [2.37, 12.74, 30.33], [4.95, 9.43, 40.82], [4.42, 10.92, 38.78], [4.96, 9.43, 36.64], [4.42, 10.91, 34.5], [4.95, 9.4, 32.4], [4.43, 10.87, 30.34], [5.43, 12.14, 40.82], [2.52, 0.11, 38.78], [5.43, 12.13, 36.64], [2.51, 0.11, 34.51], [5.42, 12.11, 32.41], [2.51, 0.12, 30.42]], "largest_force_eV_per_A": 0.03}, "notes_on_the_results": {"warnings": ["The Fermi level has reached r²SCAN's own conduction band, whose carriers hold it back, so the barriers are less sure. The edges are read just behind the relaxed atoms.", "The joined cell has rearranged, moving an atom of As in ZnSnAs₂ by 1.8 Å, and another search could end elsewhere."]}, "run_times": ["structure search with the learned potential PET-MAD and D3 (178 atoms): 284 s on 16 vCPUs (AMD EPYC).", "r²SCAN+rVV10 potentials and edges of a bulk crystal in our DFT code (8 atoms): 6 s on 16 vCPUs (AMD EPYC).", "HSE06 band edges of a bulk crystal in our DFT code (8 atoms): 9 s on 16 vCPUs (AMD EPYC).", "r²SCAN+rVV10 relaxation of a slab in our DFT code, 3 runs (88 to 178 atoms): 77 to 620 s each on 16 vCPUs (AMD EPYC).", "r²SCAN+rVV10 single point of a slab in our DFT code (178 atoms): 936 s on 60 vCPUs (Intel Xeon).", "r²SCAN+rVV10 single point of a slab in our DFT code, 2 runs (88 to 90 atoms): 81 to 135 s each on 16 vCPUs (AMD EPYC, Intel Xeon)."]}